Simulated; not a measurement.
{"series": "Substitutional Zr at the ⟨100⟩ edge dislocation in bcc elements", "what_changes": "the host", "about": "These values are gathered from the members' own records, and the series may have further members that aren't given here. A pair of members is compared in the methods that have both. The methods disagree on it if two put it in opposite orders, each by more than any stated margin, and it's otherwise too close to tell if one is within that margin. Signs are counted likewise. A percentage is null where the mean size is within the margin. Agreement between methods doesn't show that they're right.", "quantities": [{"quantity": "the binding energy at the best place found, in eV (positive for attraction)", "methods_and_checks": ["Plane-wave PAW DFT, on periodic arrays of dislocations 1 to 4 nm apart. PBEsol relaxed the structures, or RPBE those of Fe, Co and Ni, and the other methods are single points. This kind of calculation narrowly missed its check against measurements. r²SCAN gave 9 of 13 bindings within a factor of 1.5 (median error 18%), while H in Al, N in Fe, O in Ta and Ag in Al were 36 to 70% too weak. Differences between like cases had 13 of 16 signs right, but a median error of 53%, where 50% was allowed. That covers only the hosts Al, Fe, Ni, Cu, Ag, Ta and W."], "members": [{"member": "Mo", "PBEsol": 1.19, "r²SCAN": 1.27, "RPBE": 1.13}, {"member": "Ta", "PBEsol": 1.23, "r²SCAN": 1.32, "RPBE": 1.19}, {"member": "W", "PBEsol": 1.46, "r²SCAN": 1.62, "RPBE": 1.42}], "agreement": {"margin": 0.03, "all methods": {"on_each_member's_sign": {"agree": 3, "disagree": 0}, "on_each_pair's_order": {"agree": 3, "disagree": 0}}, "r²SCAN against PBEsol": {"on_each_member's_sign": {"agree": 3, "disagree": 0}, "on_each_pair's_order": {"agree": 3, "disagree": 0}, "mean_difference": 0.11, "mean_absolute_difference_as_percent_of_the_mean_size": 8.5, "mean_absolute_difference_in_changes_between_members_as_percent_of_their_mean_size": 29.6}, "RPBE against PBEsol": {"on_each_member's_sign": {"agree": 3, "disagree": 0}, "on_each_pair's_order": {"agree": 3, "disagree": 0}, "mean_difference": -0.0467, "mean_absolute_difference_as_percent_of_the_mean_size": 3.6, "mean_absolute_difference_in_changes_between_members_as_percent_of_their_mean_size": 7.4}}}]}